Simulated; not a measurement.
{"formula": "Zr5CP3", "space_group": "P6_3/mcm", "property": "Bader charges", "method": {"name": "r²SCAN, with Bader's analysis of the density", "program": "our DFT code", "known_error": "In our tests on over 100 crystals, our DFT code's and VASP's mean charges of an element differed by 0.01 e in the median, and by about 0.3 e at most, in perchlorates, where our DFT code's match a calculation with all the electrons."}, "notes": ["Sites are numbered by element in the order of the structure's list, and are given only where an element's atoms differ by 0.05 e or more.", "A Bader charge is not an oxidation state: in a salt it's usually smaller, and in an alloy it also counts how the atoms share the space.", "Our own script averages the atoms' charges, and gives any maximum of the density on a bond between two like atoms of a non-metal or metalloid to those atoms.", "Electrons between the atoms, as in an electride, count as an atom's unless the density has a maximum there."], "values": {"mean_charges_e": {"Zr": 1.47, "C": -1.93, "P": -1.8}, "charges_of_unlike_sites_e": {"Zr1": 1.22, "Zr2": 1.63}, "mean_basin_volumes_Å3": {"Zr": 13.8, "C": 12.9, "P": 21.8}}, "structure": {"cell": {"a": 7.746, "c": 5.66}, "sites": [["Zr", "4d", "1/3", "2/3", 0], ["Zr", "6g", 0.2368, 0, 0.25], ["C", "2b", 0, 0, 0], ["P", "6g", 0.5981, 0, 0.25]], "relaxed_in": "r²SCAN", "starting_structure": "a guess, made by putting other elements into another crystal's structure, and relaxing or resizing it with learned potentials"}, "ground_state": {"method": "r²SCAN", "program": "our DFT code", "energy_above_hull_meV_per_atom": 81, "magnetic_order": "none"}, "run_times": {"this_property": ["Our DFT code, r²SCAN single point with Bader charges (18 atoms, 441 k-points): 13 s on 16 vCPUs (AMD EPYC)."]}}